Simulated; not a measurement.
{"series": "Selective deposition: AlMe₃ [trimethylaluminium] on a layer of each inhibitor on bare Ru(0001)", "what_changes": "the inhibitor", "about": "These values are gathered from the members' own records, and the series may have further members that aren't given here. A pair of members is compared in the methods that have both. The methods disagree on it if two put it in opposite orders, each by more than any stated margin, and it's otherwise too close to tell if one is within that margin. Signs are counted likewise. A percentage is null where the mean size is within the margin. Agreement between methods doesn't show that they're right.", "quantities": [{"quantity": "the whole precursor's adsorption energy on the full layer, in eV", "methods_and_checks": ["Plane-wave PAW DFT on slabs in the DFT code. Learned potentials proposed the structures, r²SCAN+rVV10 converged them, and any other method is a single point on those. Energies have no zero-point terms. Each member has the fastest of its searched reactions, by transition-state theory at 250 °C and 10 Pa, so the sort can change along the series. A product can fall back until its by-product leaves, or until a further step uses it up, which is assumed to take a second. An H atom that splits off an arriving molecule on a metal is assumed not to return. The layer is one packing in a small periodic cell, on an ideal slab, and a missing molecule repeats in every cell. A real layer has a range of gaps, and boundaries and dirt, and can spread aside to make room. A co-reactant can also change it, as by hydrolysing a silane's remaining ligands. So these numbers don't say whether a real film grows. No barrier in a layer has been checked against a measurement. Forty cases on layers were searched again, from another seed and with twice the effort. In r²SCAN+rVV10, 76 bound states moved by 0.06 eV on average (5% of the binding), and three were lower by 0.2 to 0.9 eV. 126 reactions' tops moved by 0.15 eV (13% of their mean distance from the gas's level): 12 were lower by 0.2 to 1.3 eV, and 14 higher by 0.2 to 1.0. So the fastest rate at 250 °C moved over a hundredfold on 17 of 75 faces. Both searches share their potentials and their rules for sites, and can miss the same path. These are calculated steps on ideal slabs, and no forecast of whether or where a film grows, even where the methods agree. A rule that we built on such steps called 22 of 50 published cases of selective deposition rightly (44%), where always saying “no selectivity” gets 25."], "members": [{"member": "AcOH [acetic acid]", "r²SCAN+rVV10": -0.83, "rev-vdW-DF2": -0.62, "optB88-vdW": -0.77}, {"member": "BuSH [butanethiol]", "r²SCAN+rVV10": -0.45, "rev-vdW-DF2": -0.35, "optB88-vdW": -0.51}, {"member": "SiMe₂(NMe₂)₂ [bis(dimethylamino)dimethylsilane]", "r²SCAN+rVV10": -1.13, "rev-vdW-DF2": -0.93, "optB88-vdW": -1.08}, {"member": "aniline", "r²SCAN+rVV10": -1.56, "rev-vdW-DF2": -1.31, "optB88-vdW": -1.47}]}, {"quantity": "the energy of the fastest reaction's top on the full layer, from the reactants, in eV", "methods_and_checks": ["Plane-wave PAW DFT on slabs in the DFT code. Learned potentials proposed the structures, r²SCAN+rVV10 converged them, and any other method is a single point on those. Energies have no zero-point terms. Each member has the fastest of its searched reactions, by transition-state theory at 250 °C and 10 Pa, so the sort can change along the series. A product can fall back until its by-product leaves, or until a further step uses it up, which is assumed to take a second. An H atom that splits off an arriving molecule on a metal is assumed not to return. The layer is one packing in a small periodic cell, on an ideal slab, and a missing molecule repeats in every cell. A real layer has a range of gaps, and boundaries and dirt, and can spread aside to make room. A co-reactant can also change it, as by hydrolysing a silane's remaining ligands. So these numbers don't say whether a real film grows. No barrier in a layer has been checked against a measurement. Forty cases on layers were searched again, from another seed and with twice the effort. In r²SCAN+rVV10, 76 bound states moved by 0.06 eV on average (5% of the binding), and three were lower by 0.2 to 0.9 eV. 126 reactions' tops moved by 0.15 eV (13% of their mean distance from the gas's level): 12 were lower by 0.2 to 1.3 eV, and 14 higher by 0.2 to 1.0. So the fastest rate at 250 °C moved over a hundredfold on 17 of 75 faces. Both searches share their potentials and their rules for sites, and can miss the same path. These are calculated steps on ideal slabs, and no forecast of whether or where a film grows, even where the methods agree. A rule that we built on such steps called 22 of 50 published cases of selective deposition rightly (44%), where always saying “no selectivity” gets 25."], "members": [{"member": "AcOH [acetic acid]", "note": "[C₂H₃O₂]* + AlMe₃ → Me* + [C₂H₃O₂]AlMe₂*, where the inhibitor's group is in square brackets.", "r²SCAN+rVV10": 0.72, "rev-vdW-DF2": 1.1, "optB88-vdW": 0.96}, {"member": "BuSH [butanethiol]", "note": "[C₄H₉S]* + AlMe₃ → Me* + [C₄H₉S]AlMe₂, where the inhibitor's group is in square brackets. Its top is a constrained structure, and no saddle.", "r²SCAN+rVV10": 1.1, "rev-vdW-DF2": 1.39, "optB88-vdW": 1.45}, {"member": "SiMe₂(NMe₂)₂ [bis(dimethylamino)dimethylsilane]", "note": "AlMe₃ → C₃H₈Al* + H*, by C–H scission, where the product has changes beyond this equation (1 CH₂ parted from the Al). Somewhere on its path inhibitors have moved across the face, with no barrier calculated for that. Somewhere on its path other bonds changed too, or an inhibitor was pushed up.", "r²SCAN+rVV10": -0.97, "rev-vdW-DF2": -0.54, "optB88-vdW": -0.34}, {"member": "aniline", "note": "AlMe₃ → C₃H₈Al* + H*, by C–H scission. Somewhere on its path other bonds changed too, or an inhibitor was pushed up.", "r²SCAN+rVV10": -1.27, "rev-vdW-DF2": -0.96, "optB88-vdW": -0.84}]}, {"quantity": "the whole precursor's adsorption energy on the layer with one molecule missing, in eV", "methods_and_checks": ["Plane-wave PAW DFT on slabs in the DFT code. Learned potentials proposed the structures, r²SCAN+rVV10 converged them, and any other method is a single point on those. Energies have no zero-point terms. Each member has the fastest of its searched reactions, by transition-state theory at 250 °C and 10 Pa, so the sort can change along the series. A product can fall back until its by-product leaves, or until a further step uses it up, which is assumed to take a second. An H atom that splits off an arriving molecule on a metal is assumed not to return. The layer is one packing in a small periodic cell, on an ideal slab, and a missing molecule repeats in every cell. A real layer has a range of gaps, and boundaries and dirt, and can spread aside to make room. A co-reactant can also change it, as by hydrolysing a silane's remaining ligands. So these numbers don't say whether a real film grows. No barrier in a layer has been checked against a measurement. Forty cases on layers were searched again, from another seed and with twice the effort. In r²SCAN+rVV10, 76 bound states moved by 0.06 eV on average (5% of the binding), and three were lower by 0.2 to 0.9 eV. 126 reactions' tops moved by 0.15 eV (13% of their mean distance from the gas's level): 12 were lower by 0.2 to 1.3 eV, and 14 higher by 0.2 to 1.0. So the fastest rate at 250 °C moved over a hundredfold on 17 of 75 faces. Both searches share their potentials and their rules for sites, and can miss the same path. These are calculated steps on ideal slabs, and no forecast of whether or where a film grows, even where the methods agree. A rule that we built on such steps called 22 of 50 published cases of selective deposition rightly (44%), where always saying “no selectivity” gets 25."], "members": [{"member": "AcOH [acetic acid]", "r²SCAN+rVV10": -0.69, "rev-vdW-DF2": -0.54, "optB88-vdW": -0.75}, {"member": "BuSH [butanethiol]", "r²SCAN+rVV10": -0.42, "rev-vdW-DF2": -0.37, "optB88-vdW": -0.56}, {"member": "SiMe₂(NMe₂)₂ [bis(dimethylamino)dimethylsilane]", "r²SCAN+rVV10": -2.0, "rev-vdW-DF2": -1.63, "optB88-vdW": -1.61}, {"member": "aniline", "note": "No sound bound state of the whole precursor was found, but a pose reacted as DFT relaxed it."}]}, {"quantity": "the energy of the fastest reaction's top on the layer with one molecule missing, from the reactants, in eV", "methods_and_checks": ["Plane-wave PAW DFT on slabs in the DFT code. Learned potentials proposed the structures, r²SCAN+rVV10 converged them, and any other method is a single point on those. Energies have no zero-point terms. Each member has the fastest of its searched reactions, by transition-state theory at 250 °C and 10 Pa, so the sort can change along the series. A product can fall back until its by-product leaves, or until a further step uses it up, which is assumed to take a second. An H atom that splits off an arriving molecule on a metal is assumed not to return. The layer is one packing in a small periodic cell, on an ideal slab, and a missing molecule repeats in every cell. A real layer has a range of gaps, and boundaries and dirt, and can spread aside to make room. A co-reactant can also change it, as by hydrolysing a silane's remaining ligands. So these numbers don't say whether a real film grows. No barrier in a layer has been checked against a measurement. Forty cases on layers were searched again, from another seed and with twice the effort. In r²SCAN+rVV10, 76 bound states moved by 0.06 eV on average (5% of the binding), and three were lower by 0.2 to 0.9 eV. 126 reactions' tops moved by 0.15 eV (13% of their mean distance from the gas's level): 12 were lower by 0.2 to 1.3 eV, and 14 higher by 0.2 to 1.0. So the fastest rate at 250 °C moved over a hundredfold on 17 of 75 faces. Both searches share their potentials and their rules for sites, and can miss the same path. These are calculated steps on ideal slabs, and no forecast of whether or where a film grows, even where the methods agree. A rule that we built on such steps called 22 of 50 published cases of selective deposition rightly (44%), where always saying “no selectivity” gets 25."], "members": [{"member": "AcOH [acetic acid]", "note": "AlMe₃ → C₃H₈Al* + H*, by C–H scission. Somewhere on its path inhibitors have moved across the face, with no barrier calculated for that.", "r²SCAN+rVV10": -0.45, "rev-vdW-DF2": -0.09, "optB88-vdW": -0.14}, {"member": "BuSH [butanethiol]", "note": "AlMe₃ → C₃H₈Al* + H*, by C–H scission. Its top is a constrained structure, and no saddle. Somewhere on its path other bonds changed too, or an inhibitor was pushed up.", "r²SCAN+rVV10": -0.28, "rev-vdW-DF2": 0.01, "optB88-vdW": -0.17}, {"member": "SiMe₂(NMe₂)₂ [bis(dimethylamino)dimethylsilane]", "note": "AlMe₃ → its products* (Al–C parted). It's taken to have no barrier, which DFT didn't test."}, {"member": "aniline", "note": "AlMe₃ → its products* (Al–C parted). It's taken to have no barrier, which DFT didn't test."}]}]}